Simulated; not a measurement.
{"series": "The 180° wall on (10-10), the zigzag inversion boundary IDB*, in AlN, with Si in place of Al, with a charge of +1, at (0.333, 0.667, 0) of the non-polar parent's cell", "what_changes": "the cell's width", "about": "These values are gathered from the members' own records, and the series may have further members that aren't given here. A pair of members is compared in the methods that have both. The methods disagree on it if two put it in opposite orders, each by more than any stated margin, and it's otherwise too close to tell if one is within that margin. Signs are counted likewise. A percentage is null where the mean size is within the margin. Agreement between methods doesn't show that they're right.", "quantities": [{"quantity": "the defect's binding energy to the wall, in eV", "methods_and_checks": ["Plane-wave PAW DFT at 0 K in the DFT code. The structures are r²SCAN+rVV10's, and the other methods are single points on those, scaled to their own lattices. No measured binding energy was found. In cells of 1.5 to 2.25 times the area, those of 54 cases in wurtzites changed on average by 7% of their mean size (one more took another form), three in PbTiO₃ by 27% and nine in HfO₂ by 23%."], "members": [{"member": "one defect to 93 Å²", "r²SCAN+rVV10": 0.094, "r²SCAN": 0.094, "PBEsol": 0.091, "LDA": 0.092, "HSE06": 0.094}, {"member": "one defect to 185 Å²", "r²SCAN+rVV10": 0.097, "r²SCAN": 0.096, "PBEsol": 0.093, "LDA": 0.095, "HSE06": 0.097}], "agreement": {"margin": 0.02, "all methods": {"on_each_member's_sign": {"agree": 2, "disagree": 0}, "on_each_pair's_order": {"agree": 0, "disagree": 0, "too_close_to_tell": 1}}, "r²SCAN against r²SCAN+rVV10": {"on_each_member's_sign": {"agree": 2, "disagree": 0}, "on_each_pair's_order": {"agree": 0, "disagree": 0, "too_close_to_tell": 1}, "mean_difference": -0.0005, "mean_absolute_difference_as_percent_of_the_mean_size": 0.5, "mean_absolute_difference_in_changes_between_members_as_percent_of_their_mean_size": null}, "PBEsol against r²SCAN+rVV10": {"on_each_member's_sign": {"agree": 2, "disagree": 0}, "on_each_pair's_order": {"agree": 0, "disagree": 0, "too_close_to_tell": 1}, "mean_difference": -0.0035, "mean_absolute_difference_as_percent_of_the_mean_size": 3.7, "mean_absolute_difference_in_changes_between_members_as_percent_of_their_mean_size": null}, "LDA against r²SCAN+rVV10": {"on_each_member's_sign": {"agree": 2, "disagree": 0}, "on_each_pair's_order": {"agree": 0, "disagree": 0, "too_close_to_tell": 1}, "mean_difference": -0.002, "mean_absolute_difference_as_percent_of_the_mean_size": 2.1, "mean_absolute_difference_in_changes_between_members_as_percent_of_their_mean_size": null}, "HSE06 against r²SCAN+rVV10": {"on_each_member's_sign": {"agree": 2, "disagree": 0}, "on_each_pair's_order": {"agree": 0, "disagree": 0, "too_close_to_tell": 1}, "mean_difference": 0.0, "mean_absolute_difference_as_percent_of_the_mean_size": 0.0, "mean_absolute_difference_in_changes_between_members_as_percent_of_their_mean_size": null}}}, {"quantity": "the barrier of the step through the defect, as the mean of its two directions, less the clean wall's, in eV", "methods_and_checks": ["Plane-wave PAW DFT at 0 K in the DFT code. The structures are r²SCAN+rVV10's, and the other methods are single points on those, scaled to their own lattices. These barriers are for a periodic cell, and none has been checked against a measurement. In AlN eight defects' effects on one changed by 100% of their mean size, on average, in a cell of twice the area. The wall was held flat, so that all the rows of atoms in one plane reverse together. A wall that moves row by row meets lower barriers."], "members": [{"member": "one defect to 93 Å²", "r²SCAN+rVV10": 0.554, "r²SCAN": 0.557, "PBEsol": 0.511, "LDA": 0.517, "HSE06": 0.573}, {"member": "one defect to 185 Å²", "r²SCAN+rVV10": 0.122, "r²SCAN": 0.118, "PBEsol": 0.123, "LDA": 0.118, "HSE06": 0.123}], "agreement": {"margin": 0.02, "all methods": {"on_each_member's_sign": {"agree": 2, "disagree": 0}, "on_each_pair's_order": {"agree": 1, "disagree": 0}}, "r²SCAN against r²SCAN+rVV10": {"on_each_member's_sign": {"agree": 2, "disagree": 0}, "on_each_pair's_order": {"agree": 1, "disagree": 0}, "mean_difference": -0.0005, "mean_absolute_difference_as_percent_of_the_mean_size": 1.0, "mean_absolute_difference_in_changes_between_members_as_percent_of_their_mean_size": 1.6}, "PBEsol against r²SCAN+rVV10": {"on_each_member's_sign": {"agree": 2, "disagree": 0}, "on_each_pair's_order": {"agree": 1, "disagree": 0}, "mean_difference": -0.021, "mean_absolute_difference_as_percent_of_the_mean_size": 6.5, "mean_absolute_difference_in_changes_between_members_as_percent_of_their_mean_size": 10.2}, "LDA against r²SCAN+rVV10": {"on_each_member's_sign": {"agree": 2, "disagree": 0}, "on_each_pair's_order": {"agree": 1, "disagree": 0}, "mean_difference": -0.0205, "mean_absolute_difference_as_percent_of_the_mean_size": 6.1, "mean_absolute_difference_in_changes_between_members_as_percent_of_their_mean_size": 7.6}, "HSE06 against r²SCAN+rVV10": {"on_each_member's_sign": {"agree": 2, "disagree": 0}, "on_each_pair's_order": {"agree": 1, "disagree": 0}, "mean_difference": 0.01, "mean_absolute_difference_as_percent_of_the_mean_size": 3.0, "mean_absolute_difference_in_changes_between_members_as_percent_of_their_mean_size": 4.2}}}, {"quantity": "the highest climb to pass the defect, in the harder direction, less the clean wall's barrier, in eV", "methods_and_checks": ["Plane-wave PAW DFT at 0 K in the DFT code. The structures are r²SCAN+rVV10's, and the other methods are single points on those, scaled to their own lattices. These barriers are for a periodic cell, and none has been checked against a measurement. In AlN eight defects' effects on one changed by 100% of their mean size, on average, in a cell of twice the area. The wall was held flat, so that all the rows of atoms in one plane reverse together. A wall that moves row by row meets lower barriers."], "members": [{"member": "one defect to 93 Å²", "r²SCAN+rVV10": 0.621, "r²SCAN": 0.623, "PBEsol": 0.577, "LDA": 0.586, "HSE06": 0.64}, {"member": "one defect to 185 Å²", "r²SCAN+rVV10": 0.192, "r²SCAN": 0.186, "PBEsol": 0.191, "LDA": 0.19, "HSE06": 0.192}], "agreement": {"margin": 0.02, "all methods": {"on_each_member's_sign": {"agree": 2, "disagree": 0}, "on_each_pair's_order": {"agree": 1, "disagree": 0}}, "r²SCAN against r²SCAN+rVV10": {"on_each_member's_sign": {"agree": 2, "disagree": 0}, "on_each_pair's_order": {"agree": 1, "disagree": 0}, "mean_difference": -0.002, "mean_absolute_difference_as_percent_of_the_mean_size": 1.0, "mean_absolute_difference_in_changes_between_members_as_percent_of_their_mean_size": 1.9}, "PBEsol against r²SCAN+rVV10": {"on_each_member's_sign": {"agree": 2, "disagree": 0}, "on_each_pair's_order": {"agree": 1, "disagree": 0}, "mean_difference": -0.0225, "mean_absolute_difference_as_percent_of_the_mean_size": 5.5, "mean_absolute_difference_in_changes_between_members_as_percent_of_their_mean_size": 10.0}, "LDA against r²SCAN+rVV10": {"on_each_member's_sign": {"agree": 2, "disagree": 0}, "on_each_pair's_order": {"agree": 1, "disagree": 0}, "mean_difference": -0.0185, "mean_absolute_difference_as_percent_of_the_mean_size": 4.6, "mean_absolute_difference_in_changes_between_members_as_percent_of_their_mean_size": 7.7}, "HSE06 against r²SCAN+rVV10": {"on_each_member's_sign": {"agree": 2, "disagree": 0}, "on_each_pair's_order": {"agree": 1, "disagree": 0}, "mean_difference": 0.0095, "mean_absolute_difference_as_percent_of_the_mean_size": 2.3, "mean_absolute_difference_in_changes_between_members_as_percent_of_their_mean_size": 4.4}}}]}